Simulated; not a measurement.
{"material": "F-43m BeS(100) on Cmcm SnSe(010)", "family": "junctions of semiconductors and insulators", "design": {"substrate": "SnSe Cmcm", "film": "BeS", "fit": 1}, "method": "One abrupt interface between two stoichiometric slabs in vacuum, at 0 K, with the film strained to the substrate. Indices are on the axes of each space group's standard setting. Each crystal was relaxed beforehand in r²SCAN+rVV10 in VASP. The learned potential PET-MAD ranked its faces and endings, and with D3 chose the arrangement, and but for magnetic metals and some other magnets set the film's thinning and inner displacements and each slab's far face, which DFT holds as they are. r²SCAN+rVV10 in our DFT code (PAW, 480 eV, dipole correction) relaxed up to 6 Å on each side of the interface, and the same atoms of each slab alone, for up to three pairs of endings. The values are those of the pair with the highest work of separation less the cost of its two cuts, which is the potential's less what the bare slabs gain in DFT. Band edges are those of the unstrained bulk crystals in HSE06, plus any spin–orbit shift from r²SCAN in VASP, lined up by the atoms' potentials in each slab's middle, and followed to the interface along any field there.", "check_against_measurements": {"summary": "The valence offsets were compared with published measurements on 103 pairs, whatever face was measured, and the conduction offsets on 40, many of them derived from measured gaps. They were 0.91 and 0.93 eV off (root mean square). Half of the valence offsets were within 0.38 eV, but 19 missed by over 1 eV, and the worst by 3.9 eV. Sorted afterwards, those with a face that is said to be made neutral by a partly filled plane, or with a warning of a field, did no better than predicting no change, and those with a gap of over 6 eV were about 1.2 eV off. The work and the dipole are unchecked. About a fifth of the library was added after this comparison: most of its magnets, ordered alloys and semimetals, every crystal of over 24 atoms, and those with Pr, Nd or a noble gas.", "properties": {"valence offset": {"bar": "missed, with a mean error in a change of 0.92 eV, against a bar of 0.35 and 1.76 for predicting no change", "least_change_taken_as_resolved": "0.95 eV"}, "conduction offset": {"bar": "missed, with a mean error in a change of 0.70 eV, against a bar of 0.35 and 1.42 for predicting no change", "least_change_taken_as_resolved": "0.95 eV"}}}, "known_limit": "Our DFT code often warns that a k-mesh, which is shifted off Γ, lacks the crystal's symmetry. For 107 bulk crystals with that warning, the HSE06 gaps were within 0.1 eV of VASP's. Its effect on the slabs is untested.", "warnings": ["Nothing tests how far the two crystals would react in time, or whether this interface could be grown. Other faces, endings or oxygen contents can give very different values."], "caution": "Some of these results are doubtful; see the notes after them.", "substrate": {"formula": "SnSe", "space_group": "Cmcm", "lattice_lengths_A": [4.255, 11.738, 4.228], "face": "(010)", "cells_in_the_ending": 1, "outer_planes_before_relaxing": "SnSe, SnSe at 2.8 Å", "on_the_relaxed_bare_face": "each element's outermost atom lies at a depth of 0.0 Å for Sn and 0.2 Å for Se", "hse06_gap_eV": 0.49, "r2scan_rvv10_gap_without_spin_orbit_coupling_eV": 0.32, "spin_orbit_coupling_included": true, "bare_ionisation_energy_eV": 4.44, "bare_electron_affinity_eV": 3.95}, "film": {"formula": "BeS", "space_group": "F-43m", "lattice_lengths_A": [4.865, 4.865, 4.865], "face": "(100)", "cells_in_the_ending": 2, "outer_planes_before_relaxing": "Be, S₂ at 1.2 Å, Be₂ at 2.4 Å", "on_the_relaxed_bare_face": "each element's outermost atom lies at a depth of 0.0 Å for Be and 0.3 Å for S", "note": "The lattice lengths are the unstrained crystal's, and the bare levels the strained film's.", "hse06_gap_eV": 4.08, "r2scan_rvv10_gap_without_spin_orbit_coupling_eV": 3.53, "spin_orbit_coupling_included": false, "bare_ionisation_energy_eV": 6.77, "bare_electron_affinity_eV": 2.69}, "fit": "8 cells of BeS(100) on 5 of SnSe(010), with [001] along [10-2], in 90.0 Å² and 208 atoms; the film is strained by −2.2% and −2.8% in the plane and +2.2% along its normal", "values": {"valence_offset_eV": -0.95, "conduction_offset_eV": 2.64, "work_of_separation_J_per_m2": 0.55, "shortest_distance_across_A": 2.3, "interface_dipole_eV": 1.38, "alignment": "straddling (type I), with the lower conduction edge in SnSe and the higher valence edge in SnSe"}, "standard_errors": {}, "definitions": {"valence_offset_eV": "The film's valence edge less the substrate's.", "conduction_offset_eV": "The film's conduction edge less the substrate's.", "work_of_separation_J_per_m2": "The energy to part the interface into two relaxed slabs, with the film still strained.", "shortest_distance_across_A": "The shortest distance between an atom of the substrate and one of the film.", "interface_dipole_eV": "How far joining raises the film's levels against the substrate's, from where a common vacuum level puts them."}, "search": ["the learned potential PET-MAD, with D3's dispersion, relaxed 32 placings of 2 pairs of endings, and has a work of separation of 0.57 J/m² for this one", "SnSe ends, before relaxing and in one cell of its face, in SnSe, SnSe at 2.8 Å", "BeS(100) is made neutral by a partly filled outer plane, and ends, before relaxing and in 2 cells of its face, in Be, S₂ at 1.2 Å, Be₂ at 2.4 Å"], "other_endings": ["in the same DFT with BeS ending in S, Be₂ at 1.2 Å, S₂ at 2.4 Å, which ranks 0.32 J/m² behind: valence offset −3.55 eV, conduction offset +0.04 eV, dipole +0.61 eV and work of separation 0.24 J/m², with a bare ionisation energy of 8.61 eV for BeS and S–Sn nearest across (its joined cell's furthest atom, of Be, moved 0.42 Å)"], "bonding": "shortest distance across 2.30 Å (Be–Se, the film's atom first); contacts within 1.17 times their covalent radii and 0.7 Å of both atoms' shortest: Be–Se 2.2 per nm² at 2.30 Å, Be–Sn 2.2 per nm² at 2.63–2.66 Å", "structure": {"cell_A": [[-8.457, 4.255, 0.0], [-4.228, -8.51, 0.0], [0.0, 0.0, 56.0]], "symbols": "Sn Se Se Sn Sn Se Se Sn Sn Se Se Sn Sn Se Se Sn Sn Se Se Sn Sn Se Se Sn Sn Se Se Sn Sn Se Se Sn Sn Se Se Sn Sn Se Se Sn Sn Se Se Sn Sn Se Se Sn Sn Se Se Sn Sn Se Se Sn Sn Se Se Sn Sn Se Se Sn Sn Se Se Sn Sn Se Se Sn Sn Se Se Sn Sn Se Se Sn Be S S Be Be S S Be Be S S Be Be S S Be Be S S Be Be S S Be Be S S Be Be S S Be Be S S Be Be S S Be Be S S Be Be S S Be Be S S Be Be S S Be Be S S Be Be S S Be Be S S Be Be S S Be Be S S Be Be S S Be Be S S Be Be S S Be Be S S Be Be S S Be Be S S Be Be S S Be Be S S Be Be S S Be Be S S Be Be S S Be Be S S Be Be S S Be", "substrate_atoms": 80, "positions_from_the_learned_potential_A": [[-7.54, -4.42, 7.37], [-5.26, -2.2, 7.61], [-7.38, -4.33, 10.07], [-5.44, -2.32, 10.31], [-7.4, -2.13, 13.3], [-5.29, -4.26, 13.55], [-7.4, -2.13, 16.01], [-5.29, -4.26, 16.25], [-7.4, -4.26, 19.17], [-5.29, -2.13, 19.42], [-7.4, -4.26, 21.88], [-5.29, -2.13, 22.12], [-7.47, -1.73, 25.01], [-5.33, 0.18, 25.44], [-7.51, -1.92, 27.69], [-5.19, -3.86, 28.17], [-7.54, -0.17, 7.37], [-5.26, 2.06, 7.61], [-7.38, -0.08, 10.07], [-5.44, 1.94, 10.31], [-7.4, 2.13, 13.3], [-5.29, 0.0, 13.55], [-7.4, 2.13, 16.01], [-5.29, 0.0, 16.25], [-7.4, 0.0, 19.17], [-5.29, 2.13, 19.42], [-7.4, 0.0, 21.88], [-5.29, 2.13, 22.12], [-7.48, 2.61, 24.98], [-9.57, -4.06, 25.32], [-7.45, 2.31, 27.67], [-5.46, 0.52, 28.09], [-3.31, -4.42, 7.37], [-9.49, 2.06, 7.61], [-3.16, -4.33, 10.07], [-1.21, -2.32, 10.31], [-3.17, -2.13, 13.3], [-9.51, 0.0, 13.55], [-3.17, -2.13, 16.01], [-9.51, 0.0, 16.25], [-3.17, -4.26, 19.17], [-1.06, -2.13, 19.42], [-3.17, -4.26, 21.88], [-1.06, -2.13, 22.12], [-3.22, -1.66, 25.05], [-1.11, 0.2, 25.29], [-3.17, -1.99, 27.74], [-9.46, 0.27, 27.96], [-3.31, -0.17, 7.37], [-5.26, -6.45, 7.61], [-3.16, -0.08, 10.07], [-5.44, -6.57, 10.31], [-7.4, -6.38, 13.3], [-1.06, 0.0, 13.55], [-7.4, -6.38, 16.01], [-1.06, 0.0, 16.25], [-3.17, 0.0, 19.17], [-5.29, -6.38, 19.42], [-3.17, 0.0, 21.88], [-5.29, -6.38, 22.12], [-7.46, -5.88, 25.05], [-5.34, -4.1, 25.32], [-7.46, -6.27, 28.01], [-1.26, 0.18, 28.21], [-11.76, -4.42, 7.37], [-9.49, -2.2, 7.61], [-11.61, -4.33, 10.07], [-9.67, -2.32, 10.31], [-3.17, -6.38, 13.3], [-9.51, -4.26, 13.55], [-3.17, -6.38, 16.01], [-9.51, -4.26, 16.25], [-11.63, -4.26, 19.17], [-9.51, -2.13, 19.42], [-11.63, -4.26, 21.88], [-9.51, -2.13, 22.12], [-3.38, -6.01, 25.02], [-9.62, 0.12, 25.33], [-3.29, -6.18, 28.02], [-9.53, -3.8, 28.1], [-2.18, 0.14, 48.63], [-3.73, -5.87, 48.42], [-11.23, -4.5, 48.42], [-5.36, -6.25, 47.14], [-8.53, 3.32, 47.14], [-4.84, -7.85, 45.9], [-10.11, -2.52, 45.9], [-2.19, 0.13, 44.66], [-11.7, -3.06, 44.66], [-3.77, -5.72, 43.44], [-11.17, -4.65, 43.44], [-5.36, -6.25, 42.19], [-8.53, 3.32, 42.19], [-4.83, -7.84, 40.95], [-10.12, -2.53, 40.95], [-2.19, 0.13, 39.7], [-11.7, -3.06, 39.7], [-3.77, -5.72, 38.47], [-11.17, -4.65, 38.47], [-5.36, -6.25, 37.22], [-8.53, 3.32, 37.22], [-4.83, -7.84, 35.98], [-10.12, -2.53, 35.98], [-2.18, 0.13, 34.74], [-11.71, -3.06, 34.74], [-3.78, -5.72, 33.52], [-11.18, -4.65, 33.5], [-5.37, -6.23, 32.26], [-10.65, -0.94, 32.29], [-4.81, -7.81, 30.98], [-9.96, -2.47, 31.02], [-11.71, -2.64, 30.19], [-6.41, 2.27, 48.63], [-7.96, -3.74, 48.42], [-7.0, -6.63, 48.42], [-9.59, -4.12, 47.14], [-4.3, 1.2, 47.14], [-9.06, -5.72, 45.9], [-5.88, -4.65, 45.9], [-6.42, 2.26, 44.66], [-7.47, -5.19, 44.66], [-8.0, -3.59, 43.44], [-6.94, -6.78, 43.44], [-9.59, -4.12, 42.19], [-4.3, 1.2, 42.19], [-9.06, -5.72, 40.95], [-5.89, -4.65, 40.95], [-6.42, 2.26, 39.7], [-7.47, -5.19, 39.7], [-8.0, -3.59, 38.47], [-6.94, -6.78, 38.47], [-9.59, -4.12, 37.22], [-4.3, 1.2, 37.22], [-9.06, -5.72, 35.98], [-5.89, -4.65, 35.98], [-6.42, 2.27, 34.74], [-7.47, -5.18, 34.74], [-8.0, -3.59, 33.5], [-6.93, -6.77, 33.52], [-9.59, -4.13, 32.25], [-6.43, -3.05, 32.24], [-9.21, -5.78, 31.03], [-5.91, -4.66, 30.98], [-7.49, -5.52, 30.17], [-4.3, -4.12, 48.63], [-1.61, -1.61, 48.42], [-9.11, -0.25, 48.42], [-3.25, -2.0, 47.14], [-10.65, -0.93, 47.14], [-2.72, -3.59, 45.9], [-8.0, 1.73, 45.9], [-4.3, -4.12, 44.66], [-9.59, 1.2, 44.66], [-1.66, -1.46, 43.44], [-9.06, -0.4, 43.44], [-3.24, -1.99, 42.19], [-10.64, -0.93, 42.19], [-2.72, -3.59, 40.95], [-8.0, 1.73, 40.95], [-4.3, -4.12, 39.7], [-9.59, 1.2, 39.7], [-1.66, -1.46, 38.47], [-9.06, -0.4, 38.47], [-3.24, -1.99, 37.22], [-10.64, -0.93, 37.22], [-2.72, -3.59, 35.98], [-8.0, 1.73, 35.98], [-4.3, -4.12, 34.74], [-9.58, 1.2, 34.74], [-1.65, -1.46, 33.51], [-9.06, -0.4, 33.53], [-3.25, -1.99, 32.28], [-8.52, 3.32, 32.24], [-2.9, -3.66, 31.05], [-7.94, 1.73, 31.02], [-9.57, 0.89, 30.47], [-8.53, -1.99, 48.63], [-5.84, 0.52, 48.42], [-4.88, -2.37, 48.42], [-7.47, 0.13, 47.14], [-6.42, -3.06, 47.14], [-6.95, -1.47, 45.9], [-3.77, -0.4, 45.9], [-8.53, -1.99, 44.66], [-5.36, -0.93, 44.66], [-5.89, 0.67, 43.44], [-4.83, -2.53, 43.44], [-7.47, 0.13, 42.19], [-6.42, -3.06, 42.19], [-6.94, -1.46, 40.95], [-3.77, -0.4, 40.95], [-8.53, -1.99, 39.7], [-5.36, -0.93, 39.7], [-5.89, 0.67, 38.47], [-4.83, -2.53, 38.47], [-7.47, 0.13, 37.22], [-6.42, -3.06, 37.22], [-6.94, -1.46, 35.98], [-3.77, -0.4, 35.98], [-8.53, -2.0, 34.74], [-5.36, -0.93, 34.74], [-5.88, 0.67, 33.53], [-4.84, -2.53, 33.51], [-7.46, 0.13, 32.28], [-4.29, 1.21, 32.28], [-6.99, -1.46, 31.01], [-3.59, -0.34, 31.04], [-5.37, -0.63, 30.42]], "relaxed_positions_A": [[-7.54, -4.42, 7.37], [-5.26, -2.2, 7.61], [-7.38, -4.33, 10.07], [-5.44, -2.32, 10.31], [-7.4, -2.13, 13.3], [-5.29, -4.26, 13.55], [-7.4, -2.13, 16.01], [-5.29, -4.26, 16.25], [-7.4, -4.26, 19.17], [-5.29, -2.13, 19.42], [-7.4, -4.26, 21.88], [-5.29, -2.13, 22.12], [-7.46, -1.74, 25.01], [-5.31, 0.17, 25.42], [-7.49, -1.94, 27.69], [-5.2, -3.89, 28.15], [-7.54, -0.17, 7.37], [-5.26, 2.06, 7.61], [-7.38, -0.08, 10.07], [-5.44, 1.94, 10.31], [-7.4, 2.13, 13.3], [-5.29, 0.0, 13.55], [-7.4, 2.13, 16.01], [-5.29, 0.0, 16.25], [-7.4, 0.0, 19.17], [-5.29, 2.13, 19.42], [-7.4, 0.0, 21.88], [-5.29, 2.13, 22.12], [-7.46, 2.58, 24.97], [-9.56, -4.08, 25.3], [-7.45, 2.31, 27.67], [-5.45, 0.51, 28.08], [-3.31, -4.42, 7.37], [-9.49, 2.06, 7.61], [-3.16, -4.33, 10.07], [-1.21, -2.32, 10.31], [-3.17, -2.13, 13.3], [-9.51, 0.0, 13.55], [-3.17, -2.13, 16.01], [-9.51, 0.0, 16.25], [-3.17, -4.26, 19.17], [-1.06, -2.13, 19.42], [-3.17, -4.26, 21.88], [-1.06, -2.13, 22.12], [-3.21, -1.69, 25.06], [-1.11, 0.19, 25.26], [-3.16, -2.01, 27.74], [-9.45, 0.26, 27.97], [-3.31, -0.17, 7.37], [-5.26, -6.45, 7.61], [-3.16, -0.08, 10.07], [-5.44, -6.57, 10.31], [-7.4, -6.38, 13.3], [-1.06, 0.0, 13.55], [-7.4, -6.38, 16.01], [-1.06, 0.0, 16.25], [-3.17, 0.0, 19.17], [-5.29, -6.38, 19.42], [-3.17, 0.0, 21.88], [-5.29, -6.38, 22.12], [-7.44, -5.91, 25.07], [-5.35, -4.14, 25.29], [-7.46, -6.26, 28.01], [-1.24, 0.18, 28.2], [-11.76, -4.42, 7.37], [-9.49, -2.2, 7.61], [-11.61, -4.33, 10.07], [-9.67, -2.32, 10.31], [-3.17, -6.38, 13.3], [-9.51, -4.26, 13.55], [-3.17, -6.38, 16.01], [-9.51, -4.26, 16.25], [-11.63, -4.26, 19.17], [-9.51, -2.13, 19.42], [-11.63, -4.26, 21.88], [-9.51, -2.13, 22.12], [-3.36, -6.05, 25.1], [-9.61, 0.09, 25.32], [-3.3, -6.2, 28.03], [-9.52, -3.83, 28.09], [-2.19, 0.14, 48.64], [-3.73, -5.87, 48.43], [-11.23, -4.5, 48.43], [-5.36, -6.25, 47.14], [-8.53, 3.32, 47.15], [-4.84, -7.85, 45.9], [-10.11, -2.52, 45.9], [-2.19, 0.13, 44.66], [-11.7, -3.06, 44.67], [-3.77, -5.72, 43.44], [-11.17, -4.65, 43.44], [-5.36, -6.25, 42.19], [-8.53, 3.33, 42.19], [-4.83, -7.84, 40.95], [-10.12, -2.52, 40.95], [-2.19, 0.13, 39.71], [-11.7, -3.06, 39.71], [-3.77, -5.72, 38.47], [-11.17, -4.65, 38.47], [-5.36, -6.25, 37.22], [-8.53, 3.33, 37.22], [-4.83, -7.84, 35.98], [-10.12, -2.52, 35.98], [-2.19, 0.13, 34.74], [-11.7, -3.06, 34.75], [-3.78, -5.72, 33.51], [-11.17, -4.65, 33.5], [-5.37, -6.23, 32.27], [-10.65, -0.94, 32.29], [-4.81, -7.81, 30.98], [-9.96, -2.47, 31.01], [-11.71, -2.64, 30.22], [-6.41, 2.27, 48.64], [-7.96, -3.74, 48.43], [-7.0, -6.63, 48.43], [-9.59, -4.12, 47.14], [-4.3, 1.2, 47.15], [-9.07, -5.72, 45.9], [-5.88, -4.65, 45.9], [-6.42, 2.26, 44.66], [-7.47, -5.19, 44.67], [-8.0, -3.59, 43.44], [-6.94, -6.78, 43.44], [-9.59, -4.12, 42.19], [-4.3, 1.2, 42.19], [-9.06, -5.72, 40.95], [-5.89, -4.65, 40.95], [-6.42, 2.26, 39.71], [-7.47, -5.19, 39.71], [-8.0, -3.59, 38.47], [-6.94, -6.78, 38.47], [-9.59, -4.12, 37.22], [-4.3, 1.2, 37.22], [-9.06, -5.72, 35.98], [-5.89, -4.65, 35.98], [-6.42, 2.27, 34.74], [-7.47, -5.18, 34.75], [-8.0, -3.59, 33.5], [-6.94, -6.77, 33.52], [-9.59, -4.13, 32.25], [-6.44, -3.05, 32.25], [-9.21, -5.78, 31.01], [-5.92, -4.66, 30.96], [-7.49, -5.53, 30.18], [-4.3, -4.12, 48.64], [-1.61, -1.61, 48.43], [-9.11, -0.25, 48.43], [-3.25, -2.0, 47.14], [-10.65, -0.93, 47.15], [-2.72, -3.59, 45.9], [-8.0, 1.73, 45.9], [-4.3, -4.12, 44.66], [-9.59, 1.2, 44.67], [-1.66, -1.46, 43.44], [-9.06, -0.4, 43.44], [-3.24, -1.99, 42.19], [-10.64, -0.93, 42.19], [-2.72, -3.59, 40.95], [-8.0, 1.73, 40.95], [-4.3, -4.12, 39.71], [-9.59, 1.2, 39.71], [-1.66, -1.46, 38.47], [-9.06, -0.4, 38.47], [-3.24, -1.99, 37.22], [-10.64, -0.93, 37.22], [-2.72, -3.59, 35.98], [-8.0, 1.73, 35.98], [-4.3, -4.12, 34.75], [-9.59, 1.2, 34.75], [-1.65, -1.46, 33.5], [-9.06, -0.4, 33.52], [-3.25, -1.99, 32.28], [-8.51, 3.32, 32.25], [-2.92, -3.66, 31.03], [-7.93, 1.74, 31.01], [-9.57, 0.91, 30.55], [-8.53, -1.99, 48.64], [-5.84, 0.52, 48.43], [-4.88, -2.37, 48.43], [-7.47, 0.13, 47.14], [-6.42, -3.06, 47.15], [-6.95, -1.47, 45.9], [-3.77, -0.4, 45.9], [-8.53, -1.99, 44.66], [-5.36, -0.93, 44.67], [-5.89, 0.67, 43.44], [-4.83, -2.52, 43.44], [-7.47, 0.13, 42.19], [-6.42, -3.06, 42.19], [-6.94, -1.46, 40.95], [-3.77, -0.4, 40.95], [-8.53, -1.99, 39.71], [-5.36, -0.93, 39.71], [-5.89, 0.67, 38.47], [-4.83, -2.52, 38.47], [-7.47, 0.13, 37.22], [-6.42, -3.06, 37.22], [-6.94, -1.46, 35.98], [-3.77, -0.4, 35.98], [-8.53, -2.0, 34.74], [-5.36, -0.94, 34.75], [-5.88, 0.67, 33.52], [-4.84, -2.53, 33.5], [-7.46, 0.13, 32.29], [-4.29, 1.2, 32.28], [-7.0, -1.46, 31.0], [-3.58, -0.34, 31.03], [-5.36, -0.65, 30.44]], "largest_force_eV_per_A": 0.054}, "notes_on_the_results": {"warnings": ["BeS's bare levels, and so the dipole, are those of its partly filled plane, and may be far from a real surface's. So may the line-up, where the crystals hardly bond.", "Alone, the slab of BeS has rearranged, moving an atom of Be by 2.0 Å. Its bare levels are that slab's, and the work is measured against it."]}, "run_times": ["structure search with the learned potential PET-MAD and D3 (208 atoms): 674 s on 16 vCPUs (AMD EPYC).", "r²SCAN+rVV10 potentials and edges of a bulk crystal in our DFT code, 2 runs (2 to 4 atoms): 4 to 6 s each on 16 vCPUs (AMD EPYC).", "HSE06 band edges of a bulk crystal in our DFT code, 2 runs (2 to 4 atoms): 6 to 9 s each on 16 vCPUs (AMD EPYC).", "r²SCAN+rVV10 relaxation of a slab in our DFT code, 5 runs (80 to 208 atoms): 69 to 564 s each on 16 vCPUs (AMD EPYC, Intel Xeon).", "r²SCAN+rVV10 single point of a slab in our DFT code, 5 runs (80 to 208 atoms): 39 to 168 s each on 16 vCPUs (AMD EPYC, Intel Xeon)."]}